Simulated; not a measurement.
{"series": "Selective deposition: HfCp(OMe)₃ [(cyclopentadienyl)trimethoxohafnium] on a layer of each inhibitor on bare Cu(111)", "what_changes": "the inhibitor", "about": "These values are gathered from the members' own records, and the series may have further members that aren't given here. A pair of members is compared in the methods that have both. The methods disagree on it if two put it in opposite orders, each by more than any stated margin, and it's otherwise too close to tell if one is within that margin. Signs are counted likewise. A percentage is null where the mean size is within the margin. Agreement between methods doesn't show that they're right.", "quantities": [{"quantity": "the whole precursor's adsorption energy on the full layer, in eV", "methods_and_checks": ["Plane-wave PAW DFT on slabs in the DFT code. Learned potentials proposed the structures, r²SCAN+rVV10 converged them, and any other method is a single point on those. Energies have no zero-point terms. Each member has the fastest of its searched reactions, by transition-state theory at 250 °C and 10 Pa, so the sort can change along the series. A product can fall back until its by-product leaves, or until a further step uses it up, which is assumed to take a second. An H atom that splits off an arriving molecule on a metal is assumed not to return. The layer is one packing in a small periodic cell, on an ideal slab, and a missing molecule repeats in every cell. A real layer has a range of gaps, and boundaries and dirt, and can spread aside to make room. A co-reactant can also change it, as by hydrolysing a silane's remaining ligands. So these numbers don't say whether a real film grows. No barrier in a layer has been checked against a measurement. Forty cases on layers were searched again, from another seed and with twice the effort. In r²SCAN+rVV10, 76 bound states moved by 0.06 eV on average (5% of the binding), and three were lower by 0.2 to 0.9 eV. 126 reactions' tops moved by 0.15 eV (13% of their mean distance from the gas's level): 12 were lower by 0.2 to 1.3 eV, and 14 higher by 0.2 to 1.0. So the fastest rate at 250 °C moved over a hundredfold on 17 of 75 faces. Both searches share their potentials and their rules for sites, and can miss the same path. These are calculated steps on ideal slabs, and no forecast of whether or where a film grows, even where the methods agree. A rule that we built on such steps called 22 of 50 published cases of selective deposition rightly (44%), where always saying “no selectivity” gets 25."], "members": [{"member": "AcOH [acetic acid]", "r²SCAN+rVV10": -0.5, "rev-vdW-DF2": -0.38, "optB88-vdW": -0.62}, {"member": "BuSH [butanethiol]", "r²SCAN+rVV10": -0.42, "rev-vdW-DF2": -0.39, "optB88-vdW": -0.62}]}, {"quantity": "the energy of the fastest reaction's top on the full layer, from the reactants, in eV"}, {"quantity": "the whole precursor's adsorption energy on the layer with one molecule missing, in eV", "methods_and_checks": ["Plane-wave PAW DFT on slabs in the DFT code. Learned potentials proposed the structures, r²SCAN+rVV10 converged them, and any other method is a single point on those. Energies have no zero-point terms. Each member has the fastest of its searched reactions, by transition-state theory at 250 °C and 10 Pa, so the sort can change along the series. A product can fall back until its by-product leaves, or until a further step uses it up, which is assumed to take a second. An H atom that splits off an arriving molecule on a metal is assumed not to return. The layer is one packing in a small periodic cell, on an ideal slab, and a missing molecule repeats in every cell. A real layer has a range of gaps, and boundaries and dirt, and can spread aside to make room. A co-reactant can also change it, as by hydrolysing a silane's remaining ligands. So these numbers don't say whether a real film grows. No barrier in a layer has been checked against a measurement. Forty cases on layers were searched again, from another seed and with twice the effort. In r²SCAN+rVV10, 76 bound states moved by 0.06 eV on average (5% of the binding), and three were lower by 0.2 to 0.9 eV. 126 reactions' tops moved by 0.15 eV (13% of their mean distance from the gas's level): 12 were lower by 0.2 to 1.3 eV, and 14 higher by 0.2 to 1.0. So the fastest rate at 250 °C moved over a hundredfold on 17 of 75 faces. Both searches share their potentials and their rules for sites, and can miss the same path. These are calculated steps on ideal slabs, and no forecast of whether or where a film grows, even where the methods agree. A rule that we built on such steps called 22 of 50 published cases of selective deposition rightly (44%), where always saying “no selectivity” gets 25."], "members": [{"member": "AcOH [acetic acid]", "r²SCAN+rVV10": -0.82, "rev-vdW-DF2": -0.63, "optB88-vdW": -0.94}, {"member": "BuSH [butanethiol]", "r²SCAN+rVV10": -0.83, "rev-vdW-DF2": -0.67, "optB88-vdW": -1.05}]}, {"quantity": "the energy of the fastest reaction's top on the layer with one molecule missing, from the reactants, in eV"}]}